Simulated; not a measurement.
{"formula": "Bi7Nb3O18", "space_group": "P1", "property": "surface energy and band edges", "of": {"face": "(0 1 -1)", "terminations": ["Bi (out of BiO), with O (out of BiO) at 0.17 Å and O at 0.51 Å beneath it as cut", "Bi (out of BiO), with O (out of BiO) at 0.11 Å and O at 0.36 Å beneath it as cut"]}, "method": {"name": "r²SCAN on a slab", "program": "dft"}, "notes": ["The cut isn't flat, but goes round some atoms.", "The slab's two sides differ, so its energy and stress are their means, and any pair of numbers is in the order of the terminations.", "The slab is bare and stoichiometric. A learned potential (PET-OMat) chose its cut.", "The values leave out spin–orbit coupling."], "caution": "Some of these results are doubtful; see the notes after them.", "structure": {"cell": {"a": 6.668, "b": 7.623, "c": 16.656, "alpha": 103.24, "beta": 94.14, "gamma": 89.88}, "sites": [["Bi", "1a", 0, 0, 0], ["Bi", "1a", 0.0015, 0.4763, 0.9748], ["Bi", "1a", 0.1232, 0.5371, 0.6171], ["Bi", "1a", 0.1406, 0.034, 0.585], ["Bi", "1a", 0.2925, 0.9032, 0.7952], ["Bi", "1a", 0.3558, 0.3866, 0.7932], ["Bi", "1a", 0.4653, 0.7543, 0.0148], ["Bi", "1a", 0.4717, 0.2506, 0.0156], ["Bi", "1a", 0.6207, 0.8027, 0.6151], ["Bi", "1a", 0.6341, 0.2884, 0.5858], ["Bi", "1a", 0.6558, 0.0942, 0.1995], ["Bi", "1a", 0.7116, 0.5876, 0.1878], ["Bi", "1a", 0.9094, 0.7052, 0.4107], ["Bi", "1a", 0.9807, 0.2176, 0.4032], ["Nb", "1a", 0.1827, 0.8373, 0.1869], ["Nb", "1a", 0.1871, 0.3336, 0.1899], ["Nb", "1a", 0.4289, 0.4612, 0.4153], ["Nb", "1a", 0.4283, 0.9552, 0.409], ["Nb", "1a", 0.828, 0.6408, 0.7931], ["Nb", "1a", 0.832, 0.1337, 0.7889], ["O", "1a", 0.1171, 0.5028, 0.4337], ["O", "1a", 0.1224, 0.9274, 0.4429], ["O", "1a", 0.1278, 0.5774, 0.7581], ["O", "1a", 0.1327, 0.1736, 0.7752], ["O", "1a", 0.1322, 0.5953, 0.1989], ["O", "1a", 0.1592, 0.312, 0.0578], ["O", "1a", 0.1628, 0.7367, 0.0595], ["O", "1a", 0.2405, 0.0745, 0.1568], ["O", "1a", 0.2865, 0.8257, 0.6622], ["O", "1a", 0.3016, 0.9282, 0.2965], ["O", "1a", 0.3054, 0.9779, 0.9635], ["O", "1a", 0.3088, 0.3613, 0.2959], ["O", "1a", 0.3125, 0.4678, 0.9316], ["O", "1a", 0.3326, 0.3179, 0.644], ["O", "1a", 0.3511, 0.217, 0.4355], ["O", "1a", 0.4593, 0.9723, 0.5348], ["O", "1a", 0.4656, 0.6941, 0.39], ["O", "1a", 0.4696, 0.562, 0.5333], ["O", "1a", 0.4891, 0.3628, 0.1545], ["O", "1a", 0.4911, 0.7858, 0.1557], ["O", "1a", 0.5519, 0.0939, 0.8005], ["O", "1a", 0.5569, 0.6995, 0.7945], ["O", "1a", 0.6403, 0.0342, 0.0708], ["O", "1a", 0.6926, 1.0045, 0.3986], ["O", "1a", 0.6964, 0.3936, 0.3994], ["O", "1a", 0.7347, 0.5231, 0.0625], ["O", "1a", 0.7759, 0.1363, 0.6702], ["O", "1a", 0.7879, 0.5348, 0.6638], ["O", "1a", 0.8018, 0.4079, 0.8187], ["O", "1a", 0.8816, 0.7772, 0.5374], ["O", "1a", 0.8963, 0.8797, 0.7609], ["O", "1a", 0.9068, 0.1592, 0.9102], ["O", "1a", 0.9094, 0.8968, 0.1963], ["O", "1a", 0.9101, 0.2941, 0.2004], ["O", "1a", 0.9254, 0.7499, 0.9043], ["O", "1a", 0.9693, 0.2602, 0.5312]], "relaxed_in": "r²SCAN", "starting_structure": "a guess, made by putting other elements into another crystal's structure, and relaxing or resizing it with learned potentials", "slab": {"atoms": 168, "thickness_A": 22.3, "surface_cell": {"a": 6.67, "b": 16.65, "gamma": 85.9}}}, "values": {"mean_surface_energy_J_per_m2": null, "ionisation_energy_eV": null, "electron_affinity_eV": null}, "ground_state": {"method": "r²SCAN", "program": "dft", "energy_above_hull_meV_per_atom": 1, "magnetic_order": "none"}, "notes_on_the_results": {"notes": ["As cut, the slab has an electric field inside, from a polar cut or from charge that passes between its sides, and it wasn't relaxed. Another termination of this face needn't have one. Such a field tilts a slab's levels, and makes its energy depend on its thickness. So its figures are unreliable, and none is given as a value.", "The cut breaks 11.7 Bi–O (2.22 to 2.65 Å) and 2.7 Nb–O (2.03 to 2.07 Å) bonds per nm², besides 2.7 Bi–O (2.81 to 3.00 Å) contacts, for the two new faces together.", "The remaining notes are on the crystal's structure and ground state.", "Without spin–orbit coupling, a wide gap in r²SCAN of an oxide of Bi is typically within about 10% of the measured edge of absorption."], "on_the_method": {"known_error": "None applies, since it gives no value."}}, "run_times": {"this_property": ["The learned potential PET-OMat, first guess at the structure, which DFT may not use (56 atoms): 18 s on 4 vCPUs (AMD EPYC).", "The learned potential PET-OMat, screening and relaxations of candidate slabs, 6 runs: from 4.0 min (at most 128 atoms, 1 face) to 20 min (at most 128 atoms, 9 faces) on 16 vCPUs (AMD EPYC), summing to 48 min.", "r²SCAN single point, 35 runs: from 36 s (56 atoms, 18 k-points) to 27 min (168 atoms, 36 k-points, cell with vacuum) on 16 vCPUs, summing to 4.8 h.", "r²SCAN relaxation in a fixed cell, 4 runs (3 k-points, cell with vacuum): from 76 s (112 atoms, 9 steps) to 3.4 min (168 atoms, 9 steps) on 16 vCPUs, summing to 9.6 min.", "r²SCAN single point with band energies, 4 runs: from 18 s (56 atoms, 9 k-points, bands at 1 k-point) to 13 min (168 atoms, 6 k-points, bands at 17 k-points, cell with vacuum) on 16 vCPUs, summing to 19 min.", "HSE06 single point with band energies (56 atoms, 12 k-points, bands at 2 k-points): 2.3 min on 32 vCPUs (Intel Xeon).", "HSE06 single point (112 atoms, 2 k-points, cell with vacuum): 4.9 min on 16 vCPUs (Intel Xeon).", "Together these used 100 vCPU-hours.", "These runs were for 10 cuts of its faces together."]}}